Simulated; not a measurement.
{"material": "Fm-3m Rh(111) on I-42d SiO₂(100)", "family": "metals on semiconductors and insulators", "design": {"substrate": "SiO2 I-42d", "film": "Rh", "fit": 1}, "method": "One abrupt interface between two stoichiometric slabs in vacuum, at 0 K, with the film strained to the substrate. Indices are on the axes of each space group's standard setting. Each crystal was relaxed beforehand in r²SCAN+rVV10 in VASP. The learned potential PET-MAD ranked its faces and endings, and with D3 chose the arrangement, and but for magnetic metals and some other magnets set the film's thinning and inner displacements and each slab's far face, which DFT holds as they are. r²SCAN+rVV10 in our DFT code (PAW, 480 eV, dipole correction) relaxed up to 6 Å on each side of the interface, and the same atoms of each slab alone, for up to three pairs of endings. The values are those of the pair with the highest work of separation less the cost of its two cuts, which is the potential's less what the bare slabs gain in DFT. That pair's bare substrate is then looked up in a table, made once beforehand, of the slabs that this library's calculations relaxed for the same cut of that face. The lowest in the same cell and on the same k-mesh is taken, unless one on another mesh, or in a smaller cell that tiles this one, is clearly lower. Any with more paired anions is passed over. The table's slab is run as it stands, in this cell and on this k-mesh, and here it's 1.07 J/m² lower than the search's own. So the work of separation, the substrate's bare levels and the dipole are that slab's. The bare film is the search's own, and may not be its lowest. The field that carries the joined cell's band edges to the interface is still fitted with the search's own slab. Band edges are those of the unstrained bulk crystals in HSE06, plus any spin–orbit shift, lined up by the atoms' potentials in each slab's middle, and followed to the interface along any field there.", "check_against_measurements": {"summary": "The barriers were compared with published measurements on 249 pairs, whatever face was measured and with a pair's two barriers related by its measured gap, and were 0.45 eV off for electrons and 0.53 for holes (root mean square), with the largest misses on wide gaps. Their differences between two substrates under one metal beat predicting none, though for electrons only narrowly without the gaps of over 5 eV, but those between two metals on one substrate didn't: they were 0.44 eV off against 0.38, though 70% of those measured at 0.2 eV or more had the right sign. The works were compared with those of 62 pairs, mostly from liquid drops on ceramics or glass and then raised by 28% (the median by which the solid metals' calculated surface energies exceed their liquids' measured surface tensions), and were 0.76 J/m² too high on average, most of all on nitrides, SiC and diamond, and their differences were worse than predicting none (1.04 against 0.54 J/m²). The dipole is unchecked. Where two metals' barriers were calculated to differ by 0.65 eV or more, the measured difference was typically a third of that, so a ranking of metals is the calculation's, and may not hold in real contacts. The 25 electron barriers that were calculated at 0.6 eV or less, with 1.5 eV or more for holes, were 0.5 eV too low on average. About a fifth of the library was added after this comparison: most of its magnets, ordered alloys and semimetals, every crystal of over 24 atoms, and those with Pr, Nd or a noble gas. Eleven electron barriers with those metals, seven of them Cr's, were then 0.77 eV off, or 0.43 without Cr on BN, which was 2.2 eV too low. Three more were stopped unfinished.", "properties": {"electron barrier": {"bar": "missed, with an error in a change of substrate of 0.63 eV, against a bar of 0.40 and 1.31 for predicting no change", "least_change_taken_as_resolved": "0.65 eV"}, "hole barrier": {"bar": "missed, with an error in a change of substrate of 0.80 eV, against a bar of 0.40 and 1.71 for predicting no change", "least_change_taken_as_resolved": "0.8 eV"}}, "failed": {"a barrier's change between two metals on one substrate": "an error of 0.44 eV, against a bar of 0.40 and 0.38 for predicting no change", "work of separation": "an error in a change of 1.04 J/m², against a bar of 0.45 and 0.54 for predicting no change"}}, "known_limit": "Against measurements of liquid metals on crystals with a gap, this method's works of separation did worse than predicting no change. They are those of ideal, clean faces, and can be many times the measured ones, above all on diamond, SiC and nitrides. Our DFT code often warns that a k-mesh, which is shifted off Γ, lacks the crystal's symmetry. For 107 bulk crystals with that warning, the HSE06 gaps were within 0.1 eV of VASP's. Its effect on the slabs is untested.", "warnings": ["Nothing tests how far the two crystals would react in time, or whether this interface could be grown. Other faces, endings or oxygen contents can give very different values."], "caution": "Some of these results are doubtful; see the notes after them.", "substrate": {"formula": "SiO2", "space_group": "I-42d", "lattice_lengths_A": [4.886, 4.886, 7.298], "face": "(100)", "cells_in_the_ending": 1, "outer_planes_before_relaxing": "O, O at 0.7 Å, Si₂ at 1.2 Å, O at 1.7 Å (the cut goes through a plane of O₂, and leaves it partly filled, with O)", "on_the_relaxed_bare_face": "each element's outermost atom lies at a depth of 0.0 Å for O and 1.0 Å for Si", "hse06_gap_eV": 7.83, "r2scan_rvv10_gap_without_spin_orbit_coupling_eV": 6.53, "spin_orbit_coupling_included": false, "bare_ionisation_energy_eV": 9.79, "bare_electron_affinity_eV": 1.96}, "film": {"formula": "Rh", "space_group": "Fm-3m", "lattice_lengths_A": [3.795, 3.795, 3.795], "face": "(111)", "cells_in_the_ending": 1, "outer_planes_before_relaxing": "Rh, Rh at 2.2 Å", "note": "The lattice lengths are the unstrained crystal's, and the bare levels the strained film's.", "bare_work_function_eV": 5.18}, "fit": "11 cells of Rh(111) on 2 of SiO₂(100), with [2-31] along [001], in 71.3 Å² and 162 atoms; the film is strained by +4.8% and −0.8% in the plane and −0.9% along its normal", "values": {"electron_barrier_eV": 3.79, "hole_barrier_eV": 4.03, "work_of_separation_J_per_m2": 1.02, "shortest_distance_across_A": 2.08, "interface_dipole_eV": -0.57}, "standard_errors": {}, "definitions": {"electron_barrier_eV": "The substrate's conduction edge less the Fermi level.", "hole_barrier_eV": "The Fermi level less the substrate's valence edge.", "work_of_separation_J_per_m2": "The energy to part the interface into two relaxed slabs, with the film still strained.", "shortest_distance_across_A": "The shortest distance between an atom of the substrate and one of the film.", "interface_dipole_eV": "How far joining raises the film's levels against the substrate's, from where a common vacuum level puts them."}, "search": ["the learned potential PET-MAD, with D3's dispersion, relaxed 32 placings, and has a work of separation of 2.03 J/m² for this one, against its own bare slabs", "SiO₂ ends, before relaxing and in one cell of its face, in O, O at 0.7 Å, Si₂ at 1.2 Å, O at 1.7 Å (the cut goes through a plane of O₂, and leaves it partly filled, with O)"], "other_endings": [], "bonding": "shortest distance across 2.08 Å (Rh–O, the film's atom first); contacts within 1.17 times their covalent radii and 0.7 Å of both atoms' shortest: Rh–O 8.4 per nm² at 2.08–2.25 Å, Rh–Si 2.8 per nm² at 2.32–2.36 Å", "structure": {"cell_A": [[0.0, 7.298, 0.0], [-9.771, 0.0, 0.0], [0.0, 0.0, 44.8]], "symbols": "O O Si Si O O O O Si Si O O O O Si Si O O O O Si Si O O O O Si Si O O O O Si Si O O O O Si Si O O O O Si Si O O O O Si Si O O O O Si Si O O O O Si Si O O O O Si Si O O O O Si Si O O O O Si Si O O O O Si Si O O O O Si Si O O Rh Rh Rh Rh Rh Rh Rh Rh Rh Rh Rh Rh Rh Rh Rh Rh Rh Rh Rh Rh Rh Rh Rh Rh Rh Rh Rh Rh Rh Rh Rh Rh Rh Rh Rh Rh Rh Rh Rh Rh Rh Rh Rh Rh Rh Rh Rh Rh Rh Rh Rh Rh Rh Rh Rh Rh Rh Rh Rh Rh Rh Rh Rh Rh Rh Rh", "substrate_atoms": 96, "positions_from_the_learned_potential_A": [[-0.8, 0.76, 6.64], [-3.82, 2.74, 7.31], [-5.05, 1.63, 7.7], [-2.72, 3.28, 8.28], [-1.26, 2.75, 8.43], [-3.02, 4.59, 9.1], [-4.34, 1.02, 9.08], [-1.14, 6.36, 9.76], [-2.4, 5.53, 10.31], [-9.73, 0.05, 10.26], [-3.59, 6.47, 10.8], [-0.53, 0.91, 11.5], [-1.92, 4.55, 11.5], [-3.66, 2.74, 12.2], [-0.0, 1.82, 12.73], [-2.44, 3.65, 12.73], [-1.22, 2.74, 13.26], [-2.97, 4.56, 13.95], [-4.36, 0.91, 13.95], [-1.22, 6.39, 14.64], [-2.44, 5.47, 15.17], [-4.89, 0.0, 15.17], [-3.66, 6.39, 15.7], [-0.53, 0.91, 16.39], [-1.92, 4.56, 16.39], [-3.66, 2.74, 17.09], [-0.0, 1.82, 17.61], [-2.44, 3.65, 17.61], [-1.22, 2.74, 18.14], [-2.97, 4.56, 18.84], [-4.36, 0.91, 18.84], [-1.22, 6.39, 19.53], [-2.44, 5.47, 20.06], [-4.89, 0.0, 20.06], [-3.66, 6.38, 20.59], [-0.51, 0.82, 21.36], [-1.94, 4.43, 21.17], [-3.72, 2.7, 22.25], [-9.76, 1.84, 22.5], [-2.43, 3.63, 22.48], [-1.22, 2.74, 23.01], [-2.76, 4.78, 23.55], [-4.66, 0.88, 23.97], [-1.34, 6.95, 24.42], [-2.27, 5.67, 24.78], [-5.06, 7.14, 25.16], [-3.7, 6.18, 25.39], [-1.45, 4.78, 25.85], [-5.68, 0.76, 6.64], [-8.7, 2.74, 7.31], [-0.17, 1.63, 7.7], [-7.6, 3.28, 8.28], [-6.15, 2.75, 8.43], [-7.91, 4.59, 9.1], [-9.23, 1.02, 9.08], [-6.03, 6.36, 9.76], [-7.28, 5.53, 10.31], [-4.84, 0.05, 10.26], [-8.48, 6.47, 10.8], [-5.41, 0.91, 11.5], [-6.8, 4.55, 11.5], [-8.55, 2.74, 12.2], [-4.89, 1.82, 12.73], [-7.33, 3.65, 12.73], [-6.11, 2.74, 13.26], [-7.86, 4.56, 13.95], [-9.24, 0.91, 13.95], [-6.11, 6.39, 14.64], [-7.33, 5.47, 15.17], [0.0, 0.0, 15.17], [-8.55, 6.39, 15.7], [-5.41, 0.91, 16.39], [-6.8, 4.56, 16.39], [-8.55, 2.74, 17.09], [-4.89, 1.82, 17.61], [-7.33, 3.65, 17.61], [-6.11, 2.74, 18.14], [-7.86, 4.56, 18.84], [-9.24, 0.91, 18.84], [-6.11, 6.39, 19.53], [-7.33, 5.47, 20.06], [0.0, 0.0, 20.06], [-8.55, 6.38, 20.59], [-5.36, 0.87, 21.35], [-6.75, 4.52, 21.22], [-8.58, 2.7, 21.8], [-4.99, 1.77, 22.65], [-7.4, 3.63, 22.38], [-6.24, 2.72, 23.05], [-8.08, 4.64, 23.45], [-9.15, 1.18, 23.86], [-6.17, 6.13, 24.49], [-7.56, 5.35, 24.79], [-0.02, 0.36, 25.12], [-8.65, 6.45, 25.32], [-7.45, 4.18, 25.92], [-0.58, 3.01, 38.16], [-1.73, 1.92, 36.06], [-2.0, 3.47, 33.91], [-0.51, 3.02, 31.71], [-1.67, 1.97, 29.53], [-1.91, 3.46, 27.42], [-8.57, 1.02, 38.16], [-9.72, 7.22, 36.06], [-0.22, 1.48, 33.91], [-8.49, 1.06, 31.75], [-9.7, 7.24, 29.55], [-0.19, 1.4, 27.23], [-9.46, 5.67, 38.16], [-0.84, 4.57, 36.06], [-1.11, 6.12, 33.91], [-9.39, 5.69, 31.71], [-0.73, 4.54, 29.57], [-1.05, 6.1, 27.5], [-5.91, 1.69, 38.16], [-7.06, 0.59, 36.06], [-7.33, 2.14, 33.91], [-5.82, 1.71, 31.74], [-7.04, 0.61, 29.56], [-7.26, 2.11, 27.46], [-6.8, 6.33, 38.16], [-7.95, 5.23, 36.06], [-8.22, 6.79, 33.91], [-6.71, 6.37, 31.73], [-7.86, 5.27, 29.62], [-8.11, 6.84, 27.47], [-7.68, 3.68, 38.16], [-8.84, 2.58, 36.06], [-9.11, 4.13, 33.91], [-7.6, 3.7, 31.74], [-8.79, 2.56, 29.57], [-8.99, 4.13, 27.5], [-3.24, 2.35, 38.16], [-4.39, 1.25, 36.06], [-4.67, 2.81, 33.91], [-3.15, 2.38, 31.76], [-4.32, 1.27, 29.6], [-4.58, 2.79, 27.46], [-4.13, 7.0, 38.16], [-5.28, 5.9, 36.06], [-5.55, 0.15, 33.91], [-4.03, 7.04, 31.75], [-5.24, 5.92, 29.59], [-5.47, 0.24, 27.39], [-5.02, 4.34, 38.16], [-6.17, 3.24, 36.06], [-6.44, 4.8, 33.91], [-4.94, 4.36, 31.72], [-6.11, 3.23, 29.6], [-6.32, 4.82, 27.52], [-1.47, 0.36, 38.16], [-2.62, 6.56, 36.06], [-2.89, 0.82, 33.91], [-1.38, 0.37, 31.74], [-2.54, 6.59, 29.61], [-2.8, 0.87, 27.48], [-2.35, 5.0, 38.16], [-3.51, 3.91, 36.06], [-3.78, 5.46, 33.91], [-2.29, 5.02, 31.73], [-3.44, 3.94, 29.55], [-3.76, 5.49, 27.51]], "relaxed_positions_A": [[-0.8, 0.76, 6.64], [-3.82, 2.74, 7.31], [-5.05, 1.63, 7.7], [-2.72, 3.28, 8.28], [-1.26, 2.75, 8.43], [-3.02, 4.59, 9.1], [-4.34, 1.02, 9.08], [-1.14, 6.36, 9.76], [-2.4, 5.53, 10.31], [-9.73, 0.05, 10.26], [-3.59, 6.47, 10.8], [-0.53, 0.91, 11.5], [-1.92, 4.55, 11.5], [-3.66, 2.74, 12.2], [0.0, 1.82, 12.73], [-2.44, 3.65, 12.73], [-1.22, 2.74, 13.26], [-2.97, 4.56, 13.95], [-4.36, 0.91, 13.95], [-1.22, 6.39, 14.64], [-2.44, 5.47, 15.17], [-4.89, 0.0, 15.17], [-3.66, 6.39, 15.7], [-0.53, 0.91, 16.39], [-1.92, 4.56, 16.39], [-3.66, 2.74, 17.09], [0.0, 1.82, 17.61], [-2.44, 3.65, 17.61], [-1.22, 2.74, 18.14], [-2.97, 4.56, 18.84], [-4.36, 0.91, 18.84], [-1.22, 6.39, 19.53], [-2.44, 5.47, 20.06], [-4.89, 0.0, 20.06], [-3.66, 6.38, 20.59], [-0.52, 0.83, 21.35], [-1.94, 4.41, 21.16], [-3.72, 2.69, 22.26], [-9.75, 1.84, 22.49], [-2.43, 3.63, 22.48], [-1.21, 2.74, 23.0], [-2.75, 4.79, 23.53], [-4.67, 0.86, 23.96], [-1.31, 6.94, 24.39], [-2.25, 5.68, 24.76], [-5.07, 7.1, 25.16], [-3.68, 6.2, 25.38], [-1.45, 4.8, 25.85], [-5.68, 0.76, 6.64], [-8.7, 2.74, 7.31], [-0.17, 1.63, 7.7], [-7.6, 3.28, 8.28], [-6.15, 2.75, 8.43], [-7.91, 4.59, 9.1], [-9.23, 1.02, 9.08], [-6.03, 6.36, 9.76], [-7.28, 5.53, 10.31], [-4.84, 0.05, 10.26], [-8.48, 6.47, 10.8], [-5.41, 0.91, 11.5], [-6.8, 4.55, 11.5], [-8.55, 2.74, 12.2], [-4.89, 1.82, 12.73], [-7.33, 3.65, 12.73], [-6.11, 2.74, 13.26], [-7.86, 4.56, 13.95], [-9.24, 0.91, 13.95], [-6.11, 6.39, 14.64], [-7.33, 5.47, 15.17], [0.0, 0.0, 15.17], [-8.55, 6.39, 15.7], [-5.41, 0.91, 16.39], [-6.8, 4.56, 16.39], [-8.55, 2.74, 17.09], [-4.89, 1.82, 17.61], [-7.33, 3.65, 17.61], [-6.11, 2.74, 18.14], [-7.86, 4.56, 18.84], [-9.24, 0.91, 18.84], [-6.11, 6.39, 19.53], [-7.33, 5.47, 20.06], [0.0, 0.0, 20.06], [-8.55, 6.38, 20.58], [-5.36, 0.88, 21.34], [-6.75, 4.52, 21.22], [-8.58, 2.71, 21.77], [-4.99, 1.77, 22.65], [-7.4, 3.62, 22.38], [-6.24, 2.72, 23.04], [-8.09, 4.62, 23.45], [-9.13, 1.19, 23.83], [-6.14, 6.06, 24.46], [-7.55, 5.34, 24.78], [-0.0, 0.38, 25.11], [-8.61, 6.48, 25.31], [-7.48, 4.18, 25.92], [-0.58, 3.02, 38.15], [-1.74, 1.92, 36.05], [-2.01, 3.47, 33.91], [-0.51, 3.03, 31.73], [-1.66, 1.97, 29.54], [-1.89, 3.47, 27.44], [-8.58, 1.03, 38.15], [-9.73, 7.23, 36.05], [-0.23, 1.48, 33.91], [-8.5, 1.07, 31.75], [-9.68, 7.25, 29.55], [-0.2, 1.39, 27.24], [-9.47, 5.67, 38.15], [-0.85, 4.58, 36.05], [-1.12, 6.13, 33.91], [-9.39, 5.69, 31.73], [-0.74, 4.56, 29.59], [-1.05, 6.09, 27.51], [-5.91, 1.69, 38.15], [-7.07, 0.59, 36.05], [-7.34, 2.15, 33.91], [-5.82, 1.72, 31.75], [-7.03, 0.62, 29.58], [-7.26, 2.12, 27.48], [-6.8, 6.34, 38.15], [-7.95, 5.24, 36.05], [-8.22, 6.79, 33.91], [-6.72, 6.38, 31.73], [-7.87, 5.27, 29.62], [-8.11, 6.86, 27.47], [-7.69, 3.68, 38.15], [-8.84, 2.58, 36.05], [-9.11, 4.14, 33.91], [-7.6, 3.7, 31.74], [-8.8, 2.56, 29.56], [-8.99, 4.13, 27.51], [-3.25, 2.36, 38.15], [-4.4, 1.26, 36.05], [-4.67, 2.81, 33.91], [-3.16, 2.39, 31.75], [-4.32, 1.28, 29.6], [-4.58, 2.81, 27.49], [-4.14, 7.0, 38.15], [-5.29, 5.9, 36.05], [-5.56, 0.16, 33.91], [-4.04, 7.05, 31.75], [-5.24, 5.93, 29.58], [-5.48, 0.24, 27.39], [-5.02, 4.35, 38.15], [-6.18, 3.25, 36.05], [-6.45, 4.8, 33.91], [-4.95, 4.37, 31.73], [-6.11, 3.24, 29.6], [-6.33, 4.82, 27.53], [-1.47, 0.37, 38.15], [-2.62, 6.57, 36.05], [-2.89, 0.82, 33.91], [-1.39, 0.38, 31.74], [-2.55, 6.59, 29.61], [-2.8, 0.89, 27.49], [-2.36, 5.01, 38.15], [-3.51, 3.91, 36.05], [-3.78, 5.46, 33.91], [-2.29, 5.03, 31.74], [-3.44, 3.95, 29.55], [-3.74, 5.52, 27.51]], "largest_force_eV_per_A": 0.02}, "notes_on_the_results": {"warnings": ["The slab of SiO₂ carries a field, by which its levels are put 0.30 eV higher at the interface than in its middle. The values are less sure for that.", "Alone, the slab of SiO₂ has states deep in its gap, as a face that isn't fully reconstructed does. Its bare levels, the dipole and the work may therefore be far from a real surface's, and so may the line-up where the crystals hardly bond.", "Alone, the slab of SiO₂ has rearranged, moving an atom of O by 2.1 Å. Its bare levels are that slab's, and the work is measured against it.", "The method joins the film to the table's slab again only where under 0.5 J/m² of work is left, so this joined cell is the search's own, and may not be the lowest. A lower one would have a higher work, and could have another line-up and dipole.", "The comparison with measurements had each search's own bare slabs and joined cell, so it doesn't test a work that is found this way."]}, "run_times": ["structure search with the learned potential PET-MAD and D3 (162 atoms): 562 s on 16 vCPUs (AMD EPYC).", "r²SCAN+rVV10 potentials and edges of a bulk crystal in our DFT code (6 atoms): 6 s on 16 vCPUs (AMD EPYC).", "HSE06 band edges of a bulk crystal in our DFT code (6 atoms): 8 s on 16 vCPUs (AMD EPYC).", "r²SCAN+rVV10 relaxation of a slab in our DFT code, 3 runs (66 to 162 atoms): 65 to 400 s each on 16 vCPUs (AMD EPYC).", "r²SCAN+rVV10 single point of a slab in our DFT code (162 atoms): 363 s on 60 vCPUs (AMD EPYC).", "r²SCAN+rVV10 single point of a slab in our DFT code, 2 runs (66 to 96 atoms): 96 to 100 s each on 16 vCPUs (AMD EPYC).", "r²SCAN+rVV10 single point of the table's slab in our DFT code (96 atoms): 311 s on 16 vCPUs (Intel Xeon).", "HSE06 band edges of SiO₂, at listed points and over the zone, in our DFT code (6 atoms): 9 s on 16 vCPUs (AMD EPYC)."]}